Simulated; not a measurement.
{"formula": "SrAg4Bi2", "space_group": "R-3m", "property": "orbital make-up of the electronic states", "method": {"name": "r²SCAN, with Löwdin's projections of the states", "program": "our DFT code", "known_error": "In our tests on 61 crystals, our DFT code and VASP agreed within 0.05 eV on a centre and 1 point on a share nine times in ten, but another choice of orbitals often changes a share by 10 to 60% of itself, and typically moves a centre by 0.1 eV, or by 0.3 for an early metal's d and 0.7 for a metal's p."}, "notes": ["Our DFT code projects the states on free atoms' orbitals, made orthogonal by Löwdin's method, and our own script averages over energy, so counts and shares are approximate.", "A shell's centre is the mean energy of the middle 80% of its filled states, over all its element's atoms, and its marks are the means around their 10% and 90% points. Its count includes its share of the bonds, so a formally empty shell has one too.", "Energies are from the Fermi level, and states are counted down to −12 eV, or −17 for Bi 6s and Bi 6p. A shell may have gaps between its marks, so its centre is a mean and needn't be a level. Weight in a distant band can pull a mark far out, and the centre too.", "Densities of states are of both spins, and are converged to about 5%, except beside narrow peaks and in dips. Those at the Fermi level are averaged over about 0.1 eV, so beside a steep edge they take in its tail.", "The rest of the states lies in shells that aren't named, such as most elements' outer s, or in no orbital, as between the atoms. Most metals' empty p shells aren't projected on, so their neighbours' counts and shares take in part of that weight.", "The empty d shell of Sr is projected on for the shares, and not for the counts.", "The d shell of Sr is wide enough to take in part of the neighbours' states, so its weight at the Fermi level can be too high.", "These states are calculated without spin–orbit coupling, which would split Bi 6p."], "values": {"filled_shells": {"Ag 4d": {"electrons_per_atom": 9.9, "centre_eV": -4.99, "lower_mark_eV": -5.9, "upper_mark_eV": -4.0}, "Bi 6s": {"electrons_per_atom": 1.8, "centre_eV": -11.41, "lower_mark_eV": -11.7, "upper_mark_eV": -7.3}, "Bi 6p": {"electrons_per_atom": 4.3, "centre_eV": -2.73, "lower_mark_eV": -5.7, "upper_mark_eV": -0.8}}, "states_at_the_fermi_level_per_eV_per_atom": 0.15, "mean_states_per_eV_per_atom_in_ranges_from_the_fermi_level": {"−1.5 to 0 eV": 0.31, "−0.3 to 0 eV": 0.11, "0 to 0.3 eV": 0.18, "0 to 1.5 eV": 0.31}, "shares_at_the_fermi_level_percent": {"Bi 6p": 34, "Sr 4d": 25, "Ag 4d": 7, "Bi 6s": 1, "the rest": 34}, "states_at_the_fermi_level_per_eV_per_atom_of_its_element": {"Sr 4d": 0.26, "Ag 4d": 0.017, "Bi 6s": 0.007, "Bi 6p": 0.18}}, "structure": {"cell": {"a": 4.836, "c": 25.594}, "sites": [["Sr", "3a", 0, 0, 0], ["Ag", "6c", 0, 0, 0.1425], ["Ag", "6c", 0, 0, 0.4417], ["Bi", "6c", 0, 0, 0.2568]], "relaxed_in": "r²SCAN", "starting_structure": "a guess, made by putting other elements into another crystal's structure, and relaxing or resizing it with learned potentials"}, "ground_state": {"method": "r²SCAN", "program": "our DFT code", "energy_above_hull_meV_per_atom": 61, "magnetic_order": "none"}, "notes_on_the_results": {"notes": ["Within 1.5 eV of the Fermi level the density of states, per eV and atom and averaged over about 0.1 eV, is highest (0.54) at +1.30 eV. Within 1.5 eV of the Fermi level it is lowest (0.11) at −0.20 eV."]}, "run_times": {"this_property": ["Our DFT code, r²SCAN single point with density of states, 2 runs (7 atoms, 9×9×9 k-mesh, 16×16×16 k-mesh for the density of states): 25 to 28 s each on 16 vCPUs (AMD EPYC).", "Of these, the runs added for the analysis of the shells (methods run: r²SCAN) used 6.7 vCPU-minutes.", "Of these, the runs added for the analysis of the Fermi level (methods run: r²SCAN) used 7.5 vCPU-minutes.", "A calculation may also rest on runs that weren't added for it."]}}